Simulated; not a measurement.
{"reaction": "SiHCl3 + (CH3)3CNH2 → SiHCl2NHC(CH3)3 + HCl", "what": "Protolysis in the gas: the (CH3)3CNH of (CH3)3CNH2 takes the place of Cl on Si, and that leaves with its H.", "about": "One reaction of two uncharged molecules in the gas. The first is a precursor for atomic layer or chemical vapour deposition, a fragment of one or the product of its earlier exchanges, and the other a co-reactant, etchant, by-product or radical that it may meet. Such reactions run where doses overlap, and are only analogues of those on a surface. The reaction was listed by rule, so the same pair may react faster in another way, and its molecules may never have been made. Each is taken as a monomer, though some, such as BH3 and many of Al's, dimerise. Formulas show which atoms are joined, and no multiple bonds.", "method": {"program": "PySCF 2.15.1, in Gaussian basis sets with density fitting. Elements beyond Kr have scalar-relativistic core potentials, and lighter ones no relativity.", "search": "The learned potential OrbMol-v2 searched each molecule's shapes, conformers and spins. It sought the path from random guesses with the bonds half made, and by drawing the free molecules together, and followed each saddle down on both sides. Isomers of one complex are taken to interconvert freely.", "structures": "The lowest few forms of each molecule and the lowest path's saddles were relaxed in ωB97X-D3(BJ), in def2-TZVP with def2-SVP on C and H. So were that path's intermediates, and the reactants' complex and the deepest one where the potential binds them by over 34 kJ/mol, in one whole spin. That functional also gave the harmonic vibrations (by finite differences), the dipoles, the Mayer bond orders and the Hirshfeld charges, whose free atoms are spherical, spin-restricted Hartree–Fock ones.", "energies": "Single points on those structures in def2-TZVPD, with no counterpoise correction. ωB97M-V is the main method, and each molecule has the spin that is lowest in it. Open shells are unrestricted, and so is a singlet saddle, pair's complex or molecule with a partly filled d shell, where ωB97X-D3(BJ) finds that lower. Those states were tested for stability only in that functional, from which the others start. The d⁰ molecules of Cr, Ru and Os were tested too, unless a doubt says otherwise, but are taken as open shells only where all four functionals prefer that by 8 kJ/mol or more, since exact exchange favours it. Other singlet molecules are restricted and untested. r²SCAN has no exact exchange, and usually puts barriers too low. Spin–orbit coupling is left out, but for the levels of free O, OH and halogen atoms, which are from separate first-order PBE0 runs in our DFT code.", "CCSD(T)": "On restricted Hartree–Fock orbitals with a frozen core, in def2-TZVPP, plus MP2's change on going to def2-QZVPP. It isn't extrapolated to a complete basis. Transition metals' outer s and p shells, and the d shells of Ga to Br and In to I, are correlated in these valence bases with no counterpoise correction, which overbinds their saddles and complexes (by up to 26 kJ/mol, or 39%, in a few tests in MP2).", "thermal_terms": "Ideal gases at 1 bar, of rigid rotors with unscaled harmonic vibrations, each in one conformer. The entropy of modes under about 100 cm⁻¹ is damped by Grimme's formula. All the methods share these terms.", "rates": "Transition-state theory from the free reactants over each saddle, with Eckart's tunnelling. That is in series with their meeting, as hard spheres 5 Å across, and with the products' parting, by detailed balance with such a meeting (or for a single product, with its falling apart at kT/h). They're forward rates, in the limit of high pressure, with any complex in a steady state. An error of 10 kJ/mol changes one eightfold at 300 °C. The shared entropies' error can be tenfold too, and isn't in the spread."}, "known_errors": ["Against measurements on small molecules, ωB97M-V missed three of our five marks. Its reaction enthalpies are off by 7 kJ/mol on average (8%) in 27 cases with no transition metal, which passed, and by 20 (24%) in 14 with one, which missed. Its 16 rates of abstraction are off threefold on average, which passed. Its 12 other rates are off twentyfold, and their changes between like cases by 106%, which missed. The worst are its only two of transition metals: Ti(NMe2)4 with NH3 is ten million times too slow, for no known reason, and Fe(CO)4 with H2, which changes spin, 20,000 times too fast. Its 20 activation energies are off by 7 kJ/mol (42%), which missed. In that order CCSD(T), which lacks that Ti case, is off by 6%, 16%, elevenfold, eightfold and 21%. Four more cases have no calculated rate. Nearly all the rates are of silanes and germanes, and none is of Mo, W, Ru, Rh or Ir, nor of an exchange between centres, a silylation, an addition to an oxo or a transfer of O.", "In 47 random cases with a rate, most of them small, a separate search from other random starts gave one over ten times higher in 1 (2%), by 300,000 times, and over ten times lower in 2.", "DFT refines only the potential's lowest saddle for a stage, unless that fails. "], "molecules": {"SiHCl3": {"spin": "singlet", "reacting_bonds": ["Si–Cl 2.03 Å, order 1.22"], "charges_e": ["Si +0.35"], "dipole_D": 0.83, "symmetry_number": 3}, "(CH3)3CNH2": {"spin": "singlet", "reacting_bonds": ["H–N 1.02 Å, order 0.99"], "dipole_D": 1.29, "symmetry_number": 1}, "SiHCl2NHC(CH3)3": {"spin": "singlet", "reacting_bonds": ["Si–N 1.69 Å, order 1.25"], "charges_e": ["Si +0.37"], "dipole_D": 2.89, "symmetry_number": 1}, "HCl": {"spin": "singlet", "reacting_bonds": ["H–Cl 1.28 Å, order 0.99"], "dipole_D": 1.26, "symmetry_number": 1}}, "reaction_enthalpy_at_298_K_kJ_mol": {"ωB97M-V": 14.7, "PW6B95-D3(BJ)": 16.0, "PBE0-D3(BJ)": 17.2, "r²SCAN-D4": 19.0, "CCSD(T)": 14.0, "range": "5.0 kJ/mol, 31% of their mean size", "signs": "agree"}, "of_which_zero_point_kJ_mol": -10.9, "reaction_entropy_at_298_K_J_mol_K": -21.9, "ωB97M-V_reaction_free_energy_at_1_bar_kJ_mol": {"100 °C": 23.4, "200 °C": 26.3, "300 °C": 29.2, "400 °C": 32.0}, "paths": [{"whole_spin": "singlet", "tries": 160, "path": "The lowest found. A lower one may exist.", "stages": [{"saddle_between": "the reactants' complex and the products' complex, by descents on the potential, whose saddle is like this one", "imaginary_mode_cm-1": "113i", "enthalpy_over_the_free_reactants_at_298_K_kJ_mol": {"ωB97M-V": 26.7, "PW6B95-D3(BJ)": 28.3, "PBE0-D3(BJ)": 19.8, "r²SCAN-D4": 22.8, "CCSD(T)": 32.8, "range": "13.0 kJ/mol, 50% of their mean size", "signs": "agree"}, "of_which_zero_point_kJ_mol": 3.1, "entropy_at_298_K_J_mol_K": -182.4, "parting": ["Si–Cl 3.00 Å, order 0.24", "H–N 1.10 Å, order 0.69"], "forming": ["Si–N 1.82 Å, order 0.89", "H–Cl 1.80 Å, order 0.37"], "charge_on_the_first_reactants_atoms_e": -0.33, "structure_Å": "Cl 0.00 0.00 0.00; Si 0.17 -1.83 0.92; H -0.22 -2.83 -0.06; Cl -0.93 -1.69 2.61; Cl 0.99 -4.54 1.92; C 4.20 -2.66 1.25; H 3.89 -3.70 1.44; H 5.11 -2.67 0.62; H 4.47 -2.20 2.21; C 3.09 -1.88 0.55; C 3.51 -0.43 0.31; H 3.76 0.06 1.27; H 4.40 -0.41 -0.32; H 2.72 0.15 -0.18; C 2.69 -2.57 -0.76; H 2.30 -3.58 -0.56; H 1.93 -1.99 -1.30; H 3.57 -2.66 -1.41; N 1.90 -1.91 1.49; H 1.81 -2.94 1.89; H 2.04 -1.27 2.26"}]}], "rates": {"°C": [100, 200, 300, 400], "log10_rate_constant_cm3_per_molecule_and_s": {"ωB97M-V": [-19.8, -18.9, -18.3, -17.9], "PW6B95-D3(BJ)": [-20.0, -19.1, -18.5, -18.0], "PBE0-D3(BJ)": [-18.8, -18.1, -17.7, -17.4], "r²SCAN-D4": [-19.2, -18.5, -18.0, -17.6], "CCSD(T)": [-20.6, -19.6, -18.9, -18.4], "range": [1.8, 1.5, 1.2, 1.0]}, "ωB97M-V_log10_chance_per_collision": [-10.3, -9.5, -8.9, -8.5], "ωB97M-V_limited_at_300_°C_by": "a saddle", "ωB97M-V_tunnelling_factor_at_the_highest_saddle": [1.0, 1.0, 1.0, 1.0]}, "run_times": ["search over shapes, conformers and spins, with the learned potential OrbMol-v2, 4 runs (2 to 19 atoms): 10 to 70 s each on 4 vCPUs (AMD EPYC).", "ωB97X-D3(BJ) relaxations and vibrations, and single points in four functionals, in PySCF, 2 runs (5 to 19 atoms): 83 to 1,525 s each on 8 vCPUs (AMD EPYC, Intel Xeon).", "ωB97X-D3(BJ) relaxations and vibrations, and single points in four functionals, in PySCF, 2 runs (2 to 16 atoms): 8 to 340 s each on 4 vCPUs (AMD EPYC).", "search for a reaction's path, with the learned potential OrbMol-v2, 2 runs (21 atoms): 624 to 646 s each on 16 vCPUs (AMD EPYC).", "ωB97X-D3(BJ) saddle search and vibrations, and single points in four functionals, in PySCF (21 atoms): 1,302 s on 8 vCPUs (AMD EPYC).", "CCSD(T) in a triple-zeta basis, and MP2 in that and a quadruple-zeta one, in PySCF, 2 runs (19 to 21 atoms): 2,420 to 6,805 s each on 32 vCPUs (AMD EPYC, Intel Xeon).", "CCSD(T) in a triple-zeta basis, and MP2 in that and a quadruple-zeta one, in PySCF, 2 runs (2 to 5 atoms): 4 to 143 s each on 4 vCPUs (AMD EPYC).", "CCSD(T) in a triple-zeta basis, and MP2 in that and a quadruple-zeta one, in PySCF (16 atoms): 439 s on 16 vCPUs (AMD EPYC)."]}